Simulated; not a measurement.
{"reaction": "Ir(Me-amd)(CO)2 + Si2H6 → Ir(Me-amd)(SiH3)2(CO)2", "what": "Oxidative addition in the gas: the metal inserts into the Si–SiH3 bond of Si2H6.", "abbreviations": {"Me-amd": "N,N'-dimethylacetamidinate, C4H9N2"}, "about": "One reaction of two uncharged molecules in the gas. The first is a precursor for atomic layer or chemical vapour deposition, a fragment of one or the product of its earlier exchanges, and the other a co-reactant, etchant, by-product or radical that it may meet. Such reactions run where doses overlap, and are only analogues of those on a surface. The reaction was listed by rule, so the same pair may react faster in another way, and its molecules may never have been made. Each is taken as a monomer, though some, such as BH3 and many of Al's, dimerise. Formulas show which atoms are joined, and no multiple bonds.", "method": {"program": "PySCF 2.15.1, in Gaussian basis sets with density fitting. Elements beyond Kr have scalar-relativistic core potentials, and lighter ones no relativity.", "search": "The learned potential OrbMol-v2 searched each molecule's shapes, conformers and spins. It sought the path from random guesses with the bonds half made, and by drawing the free molecules together, and followed each saddle down on both sides. Isomers of one complex are taken to interconvert freely.", "structures": "The lowest few forms of each molecule and the lowest path's saddles were relaxed in ωB97X-D3(BJ), in def2-TZVP with def2-SVP on C and H. So were that path's intermediates, and the reactants' complex and the deepest one where the potential binds them by over 34 kJ/mol, in one whole spin. That functional also gave the harmonic vibrations (by finite differences), the dipoles, the Mayer bond orders and the Hirshfeld charges, whose free atoms are spherical, spin-restricted Hartree–Fock ones.", "energies": "Single points on those structures in def2-TZVPD, with no counterpoise correction. ωB97M-V is the main method, and each molecule has the spin that is lowest in it. Open shells are unrestricted, and so is a singlet saddle, pair's complex or molecule with a partly filled d shell, where ωB97X-D3(BJ) finds that lower. Those states were tested for stability only in that functional, from which the others start. The d⁰ molecules of Cr, Ru and Os were tested too, unless a doubt says otherwise, but are taken as open shells only where all four functionals prefer that by 8 kJ/mol or more, since exact exchange favours it. Other singlet molecules are restricted and untested. r²SCAN has no exact exchange, and usually puts barriers too low. Spin–orbit coupling is left out, but for the levels of free O, OH and halogen atoms, which are from separate first-order PBE0 runs in our DFT code.", "thermal_terms": "Ideal gases at 1 bar, of rigid rotors with unscaled harmonic vibrations, each in one conformer. The entropy of modes under about 100 cm⁻¹ is damped by Grimme's formula. All the methods share these terms.", "rates": "Transition-state theory from the free reactants over each saddle, with Eckart's tunnelling. That is in series with their meeting, as hard spheres 5 Å across, and with the products' parting, by detailed balance with such a meeting (or for a single product, with its falling apart at kT/h). They're forward rates, in the limit of high pressure, with any complex in a steady state. An error of 10 kJ/mol changes one eightfold at 300 °C. The shared entropies' error can be tenfold too, and isn't in the spread."}, "known_errors": ["Against measurements on small molecules, ωB97M-V missed three of our five marks. Its reaction enthalpies are off by 7 kJ/mol on average (8%) in 27 cases with no transition metal, which passed, and by 20 (24%) in 14 with one, which missed. Its 16 rates of abstraction are off threefold on average, which passed. Its 12 other rates are off twentyfold, and their changes between like cases by 106%, which missed. The worst are its only two of transition metals: Ti(NMe2)4 with NH3 is ten million times too slow, for no known reason, and Fe(CO)4 with H2, which changes spin, 20,000 times too fast. Its 20 activation energies are off by 7 kJ/mol (42%), which missed. In that order CCSD(T), which lacks that Ti case, is off by 6%, 16%, elevenfold, eightfold and 21%. Four more cases have no calculated rate. Nearly all the rates are of silanes and germanes, and none is of Mo, W, Ru, Rh or Ir, nor of an exchange between centres, a silylation, an addition to an oxo or a transfer of O.", "In 47 random cases with a rate, most of them small, a separate search from other random starts gave one over ten times higher in 1 (2%), by 300,000 times, and over ten times lower in 2.", "DFT refines only the potential's lowest saddle for a stage, unless that fails. "], "molecules": {"Ir(Me-amd)(CO)2": {"spin": "singlet", "charges_e": ["Ir +0.06"], "dipole_D": 4.9, "symmetry_number": 1}, "Si2H6": {"spin": "singlet", "reacting_bonds": ["Si–Si 2.33 Å, order 0.95"], "charges_e": ["Si +0.20"], "dipole_D": 0.0, "symmetry_number": 6}, "Ir(Me-amd)(SiH3)2(CO)2": {"spin": "singlet", "reacting_bonds": ["Ir–Si 2.39 Å, order 0.79", "Ir–Si 2.37 Å, order 0.87"], "charges_e": ["Ir +0.08"], "dipole_D": 5.0, "symmetry_number": 1}}, "the_parted_bond_in_the_product": "Si–Si 3.14 Å, order 0.13", "reaction_enthalpy_at_298_K_kJ_mol": {"ωB97M-V": -112.7, "PW6B95-D3(BJ)": -91.3, "PBE0-D3(BJ)": -98.7, "r²SCAN-D4": -92.5, "range": "21.4 kJ/mol, 22% of their mean size", "signs": "agree"}, "of_which_zero_point_kJ_mol": 8.0, "reaction_entropy_at_298_K_J_mol_K": -171.3, "ωB97M-V_reaction_free_energy_at_1_bar_kJ_mol": {"100 °C": -48.5, "200 °C": -31.1, "300 °C": -13.9, "400 °C": 3.2}, "paths": [{"whole_spin": "singlet", "tries": 176, "path": "The lowest found. A lower one may exist.", "stages": [{"saddle_between": "the reactants' complex and the product, by descents in DFT", "imaginary_mode_cm-1": "206i", "enthalpy_over_the_free_reactants_at_298_K_kJ_mol": {"ωB97M-V": 37.5, "PW6B95-D3(BJ)": 36.0, "PBE0-D3(BJ)": 31.9, "r²SCAN-D4": 34.3, "range": "5.6 kJ/mol, 16% of their mean size", "signs": "agree"}, "of_which_zero_point_kJ_mol": 6.2, "entropy_at_298_K_J_mol_K": -180.4, "parting": ["Si–Si 2.41 Å, order 0.90"], "forming": ["Ir–Si 2.87 Å, order 0.12", "Ir–Si 2.62 Å, order 0.30"], "charge_on_the_first_reactants_atoms_e": 0.16, "structure_Å": "Ir 0.00 0.00 0.00; C -1.36 -2.14 2.22; H -1.56 -2.03 3.30; H -1.00 -3.17 2.04; H -2.32 -2.02 1.70; N -0.43 -1.15 1.74; C 0.76 -0.92 2.28; C 1.24 -1.55 3.55; H 2.23 -1.19 3.84; H 1.29 -2.65 3.43; H 0.53 -1.34 4.37; N 1.43 -0.07 1.52; C 2.79 0.37 1.72; H 2.94 1.30 1.15; H 3.00 0.60 2.78; H 3.52 -0.37 1.36; C -1.44 -0.32 -1.15; O -2.34 -0.55 -1.83; C 1.10 0.40 -1.45; O 1.82 0.63 -2.31; Si -1.89 1.32 1.70; H -1.42 1.17 3.10; H -2.75 0.17 1.31; H -2.83 2.48 1.66; Si -0.23 2.56 0.48; H -0.80 3.11 -0.78; H 1.26 2.58 0.41; H -0.47 3.63 1.51"}]}], "rates": {"°C": [100, 200, 300, 400], "log10_rate_constant_cm3_per_molecule_and_s": {"ωB97M-V": [-21.1, -19.9, -19.0, -18.4], "PW6B95-D3(BJ)": [-20.9, -19.7, -18.9, -18.3], "PBE0-D3(BJ)": [-20.3, -19.2, -18.5, -18.0], "r²SCAN-D4": [-20.7, -19.5, -18.7, -18.1], "range": [0.8, 0.7, 0.5, 0.4]}, "ωB97M-V_log10_chance_per_collision": [-11.6, -10.4, -9.6, -9.0], "ωB97M-V_limited_at_300_°C_by": "a saddle", "ωB97M-V_tunnelling_factor_at_the_highest_saddle": [1.0, 1.0, 1.0, 1.0]}, "doubts": ["A single product has to lose its energy in collisions, so at a reactor's low pressure the rate can be far lower, or the product may fall apart in another way."], "run_times": ["search over shapes, conformers and spins, with the learned potential OrbMol-v2, 2 runs (8 to 20 atoms): 16 to 117 s each on 4 vCPUs (AMD EPYC, Intel Xeon).", "ωB97X-D3(BJ) relaxations and vibrations, and single points in four functionals, in PySCF, 2 runs (20 to 28 atoms): 1,633 to 6,109 s each on 16 vCPUs (AMD EPYC).", "ωB97X-D3(BJ) relaxations and vibrations, and single points in four functionals, in PySCF (8 atoms): 60 s on 4 vCPUs (AMD EPYC).", "search over shapes, conformers and spins, with the learned potential OrbMol-v2 (28 atoms): 185 s on 16 vCPUs (AMD EPYC).", "search for a reaction's path, with the learned potential OrbMol-v2, 2 runs (28 atoms): 1,552 to 2,575 s each on 16 vCPUs (AMD EPYC).", "ωB97X-D3(BJ) saddle search and vibrations, and single points in four functionals, in PySCF (28 atoms): 12,802 s on 16 vCPUs (Intel Xeon)."]}